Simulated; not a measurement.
{"property": "segregation of a dopant, solute or vacancy to a planar fault", "host": "Si", "host_structure": "hexagonal-diamond", "fault": "I3 (T2) stacking fault on (0 0 0 1)", "guest": "N on a site of Si, at a charge of +1", "series": ["Guests on sites of Si at the I3 (T2) stacking fault on (0 0 0 1) in hexagonal-diamond Si"], "definition": "A segregation energy is that of the cell with the guest at a site, less that with it at the reference, 14.6 Å from the fault's middle. A negative one means that the fault binds the guest. The cell has a uniform background of opposite charge, and no free carriers. The record is for this charge alone, which needn't be the stable one.", "method": "r²SCAN in VASP 6.6.1, with plane waves and PAW, in a fixed periodic cell of 240 sites, in which the faults lie 32 Å apart and the guest 13.3 Å from its images. The learned potential PET-MAD, which knows no charge, relaxed 24 starts, with the guest or its neighbours pushed off each site. r²SCAN relaxed every atom, from each ideal site, shaken and without symmetry. It took the PAW files Si and N, and our own optimiser moved the atoms. Any Bader charges are critic2's, on VASP's grid, and any moments are within the PAW spheres. The plane waves had a cutoff of 500 eV, with Gaussian smearing of 0.01 eV, and energies are taken to zero width. The k-mesh was 2×2×1, shifted off Γ. Each final structure was run with and without spin, unless it had closed shells and a gap of over 0.4 eV, and the lower state kept. HSE06 and PBEsol repeated the main sites as single points on r²SCAN's structures, at 500 and 500 eV. The structures were scaled by 0.999 for PBEsol, which brings the pure host to that functional's own volume. HSE06 began from r²SCAN's spin, at the one k-point (¼, ¼, ¼) and with a coarser grid for the orbitals, and its energies add r²SCAN's change from those to its own mesh and grid. There is no spin–orbit coupling, and no vibration or temperature. Neighbours are listed out to 2.87 Å, or to 1.22 times the nearest one's distance if that is more. The clean fault's and the perfect crystal's values are from smaller cells, with their own meshes and cutoffs. VASP's warning BRMIX is harmless where it comes from starting a charged cell with neutral atoms' densities.", "known_errors": "No segregation energy has been checked against a measurement. Wider or longer cells moved ten guests' energies by 0.003 eV (3%) on average, and at most by 0.019. A search with about three times the starts, and harder shakes, changed one of 32 cases drawn at random by over 0.01 eV: an interstitial H, by 0.08. None of those guests had a lone pair. Any checks and tests that are quoted were made in another program, our DFT code, on like cells. On 33 cases in semiconductors, the two programs' segregation energies differed on average by 0.005 eV (2%) in r²SCAN and 0.004 (2%) in HSE06, and at most by 0.04 of 1.5 eV.", "segregation_energy_on_the_site_nearest_the_fault's_middle_eV": {"r2SCAN": -0.03, "HSE06": -0.026, "PBEsol": -0.029}, "agreement": "The methods agree on the sign. They span 0.004, or 14% of their mean size.", "lowest_site_near_the_fault": {"height_ang": -4.33, "segregation_energy_eV": {"r2SCAN": -0.032, "HSE06": -0.02, "PBEsol": -0.016}}, "sites": [{"height_ang": -1.19, "segregation_energy_eV": {"r2SCAN": -0.03, "HSE06": -0.026, "PBEsol": -0.029}, "r2SCAN": {"without_the_guest": {"stacking": "hexagonal", "neighbours_ang": "3 Si at 2.349, 1 Si at 2.372"}, "neighbours_ang": "3 Si at 2.015, 1 Si at 2.056", "move_off_the_site_ang": 0.02, "bader_charge_e": -2.1, "gap_on_a_mesh_that_misses_the_band_edges_eV": 0.26}}, {"height_ang": -1.98, "segregation_energy_eV": {"r2SCAN": -0.028, "HSE06": -0.018, "PBEsol": -0.013}, "r2SCAN": {"without_the_guest": {"stacking": "cubic", "neighbours_ang": "4 Si at 2.350"}, "neighbours_ang": "3 Si at 2.017, 1 Si at 2.027", "move_off_the_site_ang": 0.0, "bader_charge_e": -2.1, "gap_on_a_mesh_that_misses_the_band_edges_eV": 0.19}}, {"height_ang": -4.33, "segregation_energy_eV": {"r2SCAN": -0.032, "HSE06": -0.02, "PBEsol": -0.016}, "r2SCAN": {"without_the_guest": {"stacking": "cubic", "neighbours_ang": "4 Si at 2.350"}, "neighbours_ang": "3 Si at 2.019, 1 Si at 2.027", "move_off_the_site_ang": 0.0, "bader_charge_e": -2.1, "gap_on_a_mesh_that_misses_the_band_edges_eV": 0.21}}, {"height_ang": -5.13, "segregation_energy_eV": {"r2SCAN": -0.003}, "r2SCAN": {"without_the_guest": {"stacking": "hexagonal", "neighbours_ang": "3 Si at 2.349, 1 Si at 2.371"}, "neighbours_ang": "3 Si at 2.016, 1 Si at 2.059", "move_off_the_site_ang": 0.02, "bader_charge_e": -2.1, "gap_on_a_mesh_that_misses_the_band_edges_eV": 0.27}}, {"height_ang": -13.83, "segregation_energy_eV": {"r2SCAN": 0.0}, "r2SCAN": {"without_the_guest": {"stacking": "hexagonal", "neighbours_ang": "3 Si at 2.351, 1 Si at 2.369"}, "neighbours_ang": "3 Si at 2.011, 1 Si at 2.058", "move_off_the_site_ang": 0.02, "bader_charge_e": -2.1, "gap_on_a_mesh_that_misses_the_band_edges_eV": 0.26}}, {"height_ang": 14.63, "role": "the reference", "stands_at_eV": 0.0, "r2SCAN": {"without_the_guest": {"stacking": "hexagonal", "neighbours_ang": "3 Si at 2.351, 1 Si at 2.369"}, "neighbours_ang": "3 Si at 2.012, 1 Si at 2.057", "move_off_the_site_ang": 0.02, "gap_on_a_mesh_that_misses_the_band_edges_eV": 0.26}}], "clean_fault_r2SCAN": {"energy_mJ_per_m2": -84.4, "expansion_along_the_normal_ang": -0.052, "volume_for_each_site_ang3": 20.08}, "perfect_crystal_r2SCAN": {"space_group": "P6_3/mmc (194)", "unstrained_cell_to_which_the_indices_refer": {"a_ang": 3.829, "b_ang": 3.829, "c_ang": 6.337, "alpha": 90.0, "beta": 90.0, "gamma": 120.0}, "bulk_modulus_at_fixed_shape_and_sites_GPa": 97, "unstrained_gap_on_its_own_denser_mesh_eV": 0.62}, "structures_r2SCAN": {"about": "The atoms are those nearest the guest, in Å from it, with z along the fault's normal.", "cell_ang": [[11.487, -6.632, 0.0], [0.0, 13.264, 0.0], [0.0, 0.0, 31.632]], "at_a_height_of_-1.19_ang": ["N 0.000 0.000 0.000", "Si -1.647 -0.950 -0.667", "Si 1.646 -0.951 -0.667", "Si -0.001 1.903 -0.667", "Si -0.001 0.001 2.056", "Si 1.843 -1.065 -3.053", "Si -1.846 -1.065 -3.053", "Si -0.002 2.130 -3.054", "Si 3.727 0.031 0.035", "Si -1.838 -3.243 0.035", "Si 1.836 -3.243 0.035", "Si 1.889 3.214 0.035", "Si -3.728 0.032 0.035", "Si -1.892 3.213 0.035", "Si 1.884 -1.087 3.076", "Si -1.885 -1.087 3.076", "Si 0.000 2.177 3.076"], "at_the_reference": ["N 0.000 0.000 0.000", "Si -1.641 -0.948 -0.671", "Si 0.001 1.897 -0.672", "Si 1.643 -0.948 -0.672", "Si 0.001 0.000 2.057", "Si -3.725 0.033 0.033", "Si 1.892 3.210 0.034", "Si 3.726 0.032 0.033", "Si -1.834 -3.243 0.033", "Si 1.835 -3.243 0.034", "Si -1.891 3.210 0.033", "Si -1.853 -1.070 -3.075", "Si 0.000 2.140 -3.075", "Si 1.853 -1.070 -3.075", "Si -1.885 -1.089 3.077", "Si 1.887 -1.089 3.077", "Si 0.001 2.177 3.078", "Si 0.000 0.000 -4.006"]}, "run_times": ["r²SCAN relaxation of the perfect crystal, in VASP (4 atoms): 144 s on 16 vCPUs (AMD EPYC).", "r²SCAN relaxation of a fault, with single points of it and of the perfect crystal, in VASP (20 atoms): 182 s on 32 vCPUs (AMD EPYC).", "a search of a guest's sites and forms on the learned potential PET-MAD (240 atoms): 100 s on 16 vCPUs (AMD EPYC).", "r²SCAN runs of the wide cell without a guest, in VASP, 2 runs (240 atoms): 2,138 to 2,358 s each on 32 vCPUs (AMD EPYC).", "r²SCAN relaxation and single point of a guest at one site, in VASP, 6 runs (240 atoms): 7,943 to 15,167 s each on 32 vCPUs (AMD EPYC, Intel Xeon).", "HSE06 single points on r²SCAN's structures, in VASP, 4 runs (240 atoms): 2,922 to 6,093 s each on 32 vCPUs (AMD EPYC, Intel Xeon).", "PBEsol search for the perfect crystal's volume, in VASP (4 atoms): 27 s on 16 vCPUs (AMD EPYC).", "PBEsol single points on r²SCAN's structures, in VASP, 4 runs (240 atoms): 2,765 to 5,076 s each on 32 vCPUs (AMD EPYC, Intel Xeon)."]}